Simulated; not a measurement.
{"material": "Pnma SrCaGe(001) on Pn-3m SiC₂N₄(111)", "family": "junctions of semiconductors and insulators", "design": {"substrate": "SiC2N4", "film": "SrCaGe", "fit": 1}, "method": "One abrupt interface between two stoichiometric slabs in vacuum, at 0 K, with the film strained to the substrate. Indices are on the axes of each space group's standard setting. Each crystal was relaxed beforehand in r²SCAN+rVV10 in VASP. The learned potential PET-MAD ranked its faces and endings, and with D3 chose the arrangement, and but for magnetic metals and some other magnets set the film's thinning and inner displacements and each slab's far face, which DFT holds as they are. r²SCAN+rVV10 in our DFT code (PAW, 480 eV, dipole correction) relaxed up to 6 Å on each side of the interface, and the same atoms of each slab alone, for up to three pairs of endings. The values are those of the pair with the highest work of separation less the cost of its two cuts, which is the potential's less what the bare slabs gain in DFT. Band edges are those of the unstrained bulk crystals in HSE06, plus any spin–orbit shift from r²SCAN in VASP, lined up by the atoms' potentials in each slab's middle, and followed to the interface along any field there.", "check_against_measurements": {"summary": "The valence offsets were compared with published measurements on 103 pairs, whatever face was measured, and the conduction offsets on 40, many of them derived from measured gaps. They were 0.91 and 0.93 eV off (root mean square). Half of the valence offsets were within 0.38 eV, but 19 missed by over 1 eV, and the worst by 3.9 eV. Sorted afterwards, those with a face that is said to be made neutral by a partly filled plane, or with a warning of a field, did no better than predicting no change, and those with a gap of over 6 eV were about 1.2 eV off. The work and the dipole are unchecked. About a fifth of the library was added after this comparison: most of its magnets, ordered alloys and semimetals, every crystal of over 24 atoms, and those with Pr, Nd or a noble gas.", "properties": {"valence offset": {"bar": "missed, with a mean error in a change of 0.92 eV, against a bar of 0.35 and 1.76 for predicting no change", "least_change_taken_as_resolved": "0.95 eV"}, "conduction offset": {"bar": "missed, with a mean error in a change of 0.70 eV, against a bar of 0.35 and 1.42 for predicting no change", "least_change_taken_as_resolved": "0.95 eV"}}}, "warnings": ["Nothing tests how far the two crystals would react in time, or whether this interface could be grown. Other faces, endings or oxygen contents can give very different values."], "caution": "Some of these results are doubtful; see the notes after them.", "substrate": {"formula": "SiC2N4", "space_group": "Pn-3m", "lattice_lengths_A": [6.639, 6.639, 6.639], "face": "(111)", "cells_in_the_ending": 1, "outer_planes_before_relaxing": "SiN, N₃ at 0.8 Å, C₄ at 1.2 Å, N₃ at 1.6 Å", "on_the_relaxed_bare_face": "each element's outermost atom lies at a depth of 0.0 Å for N, 0.7 Å for C and 0.9 Å for Si", "hse06_gap_eV": 5.56, "r2scan_rvv10_gap_without_spin_orbit_coupling_eV": 4.79, "spin_orbit_coupling_included": false, "bare_ionisation_energy_eV": 7.38, "bare_electron_affinity_eV": 1.82}, "film": {"formula": "SrCaGe", "space_group": "Pnma", "lattice_lengths_A": [8.089, 4.923, 9.116], "face": "(001)", "cells_in_the_ending": 1, "outer_planes_before_relaxing": "Sr, CaGe at 0.8 Å, CaGe at 2.5 Å", "on_the_relaxed_bare_face": "each element's outermost atom lies at a depth of 0.0 Å for Sr, 0.9 Å for Ge and 0.9 Å for Ca", "note": "The lattice lengths are the unstrained crystal's, and the bare levels the strained film's.", "hse06_gap_eV": 0.86, "r2scan_rvv10_gap_without_spin_orbit_coupling_eV": 0.73, "spin_orbit_coupling_included": true, "bare_ionisation_energy_eV": 2.65, "bare_electron_affinity_eV": 1.8}, "fit": "2 cells of SrCaGe(001) on 1 of SiC₂N₄(111), with [110] along [10-1], in 76.4 Å² and 130 atoms; the film is strained by +0.5% and −4.6% in the plane and +1.9% along its normal", "values": {"valence_offset_eV": 4.12, "conduction_offset_eV": -0.59, "work_of_separation_J_per_m2": 1.45, "shortest_distance_across_A": 2.29, "interface_dipole_eV": -0.61, "alignment": "straddling (type I), with the lower conduction edge in SrCaGe and the higher valence edge in SrCaGe"}, "standard_errors": {"valence_offset_eV": 0.16, "conduction_offset_eV": 0.16, "interface_dipole_eV": 0.16}, "definitions": {"valence_offset_eV": "The film's valence edge less the substrate's.", "conduction_offset_eV": "The film's conduction edge less the substrate's.", "work_of_separation_J_per_m2": "The energy to part the interface into two relaxed slabs, with the film still strained.", "shortest_distance_across_A": "The shortest distance between an atom of the substrate and one of the film.", "interface_dipole_eV": "How far joining raises the film's levels against the substrate's, from where a common vacuum level puts them.", "standard_errors": "Rough allowances for tied endings, a field in a slab, charge in r²SCAN's bands or a semimetal's gap on the k-mesh. They aren't statistical, and leave out the method's own error."}, "search": ["the learned potential PET-MAD, with D3's dispersion, relaxed 32 placings, and has a work of separation of 1.60 J/m² for this one", "SiC₂N₄ ends, before relaxing and in one cell of its face, in SiN, N₃ at 0.8 Å, C₄ at 1.2 Å, N₃ at 1.6 Å", "SrCaGe ends, before relaxing and in one cell of its face, in Sr, CaGe at 0.8 Å, CaGe at 2.5 Å"], "other_endings": [], "bonding": "shortest distance across 2.29 Å (Ge–Si, the film's atom first); contacts within 1.17 times their covalent radii and 0.7 Å of both atoms' shortest: Ge–Si 1.3 per nm² at 2.29 Å, Ca–N 3.9 per nm² at 2.34–2.78 Å, Sr–N 3.9 per nm² at 2.58–2.98 Å, Sr–C 1.3 per nm² at 2.76 Å", "structure": {"cell_A": [[9.39, 0.0, 0.0], [-4.695, 8.132, 0.0], [0.0, 0.0, 53.76]], "symbols": "N Si N N N C C C C N N N Si N N Si N N N C C C C N N N Si N N Si N N N C C C C N N N Si N N Si N N N C C C C N N N Si N N Si N N N C C C C N N N Si N Sr Ge Ca Ca Ge Sr Sr Ge Ca Ca Ge Sr Sr Ge Ca Ca Ge Sr Sr Ge Ca Ca Ge Sr Sr Ge Ca Ca Ge Sr Sr Ge Ca Ca Ge Sr Sr Ge Ca Ca Ge Sr Sr Ge Ca Ca Ge Sr Sr Ge Ca Ca Ge Sr Sr Ge Ca Ca Ge Sr", "substrate_atoms": 70, "positions_from_the_learned_potential_A": [[8.86, 0.62, 6.97], [-0.16, 5.29, 8.38], [1.47, 5.18, 8.35], [-1.08, 3.93, 8.16], [-0.88, 6.76, 8.38], [9.13, 0.3, 8.09], [2.37, 4.34, 8.45], [7.15, 3.52, 8.25], [-0.58, 7.96, 8.49], [3.31, 3.6, 8.5], [6.02, 3.11, 8.28], [4.3, 0.99, 8.6], [4.57, 2.59, 9.06], [-4.64, 8.08, 9.26], [4.73, 2.71, 10.7], [-4.69, 8.13, 10.88], [-3.33, 7.33, 11.52], [3.33, 7.34, 11.53], [0.01, 1.57, 11.56], [4.69, 2.71, 11.92], [-2.35, 6.78, 11.92], [2.35, 6.78, 11.92], [-0.0, 2.71, 11.92], [-1.37, 6.21, 12.32], [1.37, 6.21, 12.32], [-0.0, 3.84, 12.32], [0.0, 5.42, 12.87], [4.69, 2.71, 13.12], [0.0, 5.42, 14.55], [4.69, 2.71, 14.79], [6.06, 1.92, 15.35], [3.33, 1.92, 15.35], [4.69, 4.29, 15.35], [0.0, 5.42, 15.75], [7.04, 1.36, 15.75], [2.35, 1.36, 15.75], [4.69, 5.42, 15.75], [8.02, 0.79, 16.15], [1.37, 0.79, 16.15], [4.69, 6.55, 16.15], [0.0, 0.0, 16.71], [0.0, 5.42, 16.95], [0.0, 0.0, 18.38], [-0.0, 5.42, 18.62], [1.37, 4.63, 19.18], [-1.37, 4.63, 19.18], [0.0, 7.0, 19.18], [0.0, 0.0, 19.58], [2.35, 4.07, 19.58], [-2.35, 4.07, 19.58], [4.69, -0.0, 19.58], [3.31, 3.48, 20.0], [6.08, 3.48, 20.0], [4.67, 1.1, 20.09], [4.7, 2.72, 20.5], [4.61, 8.1, 20.8], [4.76, 2.89, 22.23], [5.06, 7.47, 22.26], [-2.83, 6.66, 22.27], [3.99, 6.42, 23.11], [0.56, 0.63, 23.41], [3.92, 2.64, 23.09], [-1.79, 6.06, 22.24], [2.89, 5.86, 23.09], [0.42, 1.85, 23.23], [-0.71, 5.49, 22.27], [1.87, 5.24, 23.15], [0.31, 3.03, 23.06], [0.22, 4.73, 23.52], [3.25, 2.45, 24.08], [-2.67, 6.18, 46.79], [1.67, 0.96, 45.93], [1.44, 6.51, 45.89], [4.47, 7.47, 44.4], [-0.55, 4.95, 44.18], [-1.33, 8.11, 43.47], [2.17, 6.09, 42.15], [5.34, 6.98, 41.5], [-1.36, 5.41, 41.12], [2.43, 0.53, 39.8], [0.42, 7.09, 39.42], [3.62, 7.98, 38.81], [-2.25, 5.94, 37.47], [1.6, 1.0, 36.86], [1.26, 6.63, 36.48], [4.51, 7.45, 35.15], [-0.53, 4.94, 34.77], [-1.38, 8.13, 34.16], [2.15, 6.1, 32.82], [5.34, 6.98, 32.21], [-1.36, 5.41, 31.83], [2.43, 0.53, 30.5], [0.42, 7.09, 30.13], [3.63, 7.97, 29.43], [-2.35, 5.99, 28.09], [1.58, 0.99, 27.56], [1.32, 6.66, 27.23], [4.3, 7.6, 25.55], [-0.62, 5.02, 25.66], [3.52, 0.05, 24.86], [4.38, 2.11, 46.79], [4.01, 5.02, 45.93], [-0.91, 2.45, 45.89], [2.12, 3.41, 44.4], [6.49, 0.89, 44.18], [5.72, 4.04, 43.47], [-0.18, 2.02, 42.15], [2.99, 2.91, 41.5], [5.68, 1.35, 41.12], [4.78, 4.6, 39.8], [7.46, 3.03, 39.42], [1.27, 3.91, 38.81], [4.8, 1.88, 37.47], [3.94, 5.06, 36.86], [-1.09, 2.56, 36.48], [2.16, 3.38, 35.15], [6.52, 0.88, 34.77], [5.67, 4.06, 34.16], [-0.2, 2.03, 32.82], [2.99, 2.91, 32.21], [5.68, 1.35, 31.83], [4.78, 4.6, 30.5], [7.46, 3.03, 30.13], [1.26, 3.91, 29.48], [4.76, 1.91, 28.2], [3.97, 5.09, 27.5], [-1.1, 2.5, 27.23], [2.1, 3.43, 25.84], [6.43, 0.92, 25.79], [5.87, 3.75, 24.67]], "relaxed_positions_A": [[8.86, 0.62, 6.97], [-0.16, 5.29, 8.38], [1.47, 5.18, 8.35], [-1.08, 3.93, 8.16], [-0.88, 6.76, 8.38], [9.13, 0.3, 8.09], [2.37, 4.34, 8.45], [7.15, 3.52, 8.25], [-0.58, 7.96, 8.49], [3.31, 3.6, 8.5], [6.02, 3.11, 8.28], [4.3, 0.99, 8.6], [4.57, 2.59, 9.06], [-4.64, 8.08, 9.26], [4.73, 2.71, 10.7], [-4.69, 8.13, 10.88], [-3.33, 7.33, 11.52], [3.33, 7.34, 11.53], [0.01, 1.57, 11.56], [4.69, 2.71, 11.92], [-2.35, 6.78, 11.92], [2.35, 6.78, 11.92], [0.0, 2.71, 11.92], [-1.37, 6.21, 12.32], [1.37, 6.21, 12.32], [0.0, 3.84, 12.32], [0.0, 5.42, 12.87], [4.69, 2.71, 13.12], [0.0, 5.42, 14.55], [4.69, 2.71, 14.79], [6.06, 1.92, 15.35], [3.33, 1.92, 15.35], [4.69, 4.29, 15.35], [0.0, 5.42, 15.75], [7.04, 1.36, 15.75], [2.35, 1.36, 15.75], [4.69, 5.42, 15.75], [8.02, 0.79, 16.15], [1.37, 0.79, 16.15], [4.69, 6.55, 16.15], [0.0, 0.0, 16.71], [0.0, 5.42, 16.95], [0.0, 0.0, 18.38], [0.0, 5.42, 18.62], [1.37, 4.63, 19.18], [-1.37, 4.63, 19.18], [0.0, 7.0, 19.18], [0.0, 0.0, 19.58], [2.35, 4.07, 19.58], [-2.35, 4.07, 19.58], [4.69, 0.0, 19.58], [3.32, 3.48, 19.97], [6.06, 3.48, 19.95], [4.68, 1.11, 20.04], [4.7, 2.72, 20.52], [4.62, 8.1, 20.79], [4.78, 2.87, 22.22], [5.07, 7.49, 22.29], [-2.83, 6.7, 22.24], [3.97, 6.44, 23.08], [0.58, 0.65, 23.4], [3.92, 2.65, 23.08], [-1.81, 6.04, 22.23], [2.85, 5.91, 23.05], [0.44, 1.87, 23.22], [-0.78, 5.41, 22.25], [1.81, 5.32, 23.09], [0.36, 3.05, 23.08], [0.2, 4.74, 23.54], [3.26, 2.49, 24.07], [-2.65, 6.19, 46.77], [1.68, 0.97, 45.91], [1.45, 6.52, 45.88], [4.48, 7.48, 44.38], [-0.54, 4.96, 44.17], [-1.31, 8.12, 43.45], [2.18, 6.1, 42.13], [5.35, 6.99, 41.49], [-1.35, 5.42, 41.11], [2.44, 0.54, 39.78], [0.43, 7.1, 39.4], [3.63, 7.99, 38.79], [-2.24, 5.95, 37.46], [1.61, 1.01, 36.84], [1.27, 6.64, 36.46], [4.52, 7.46, 35.14], [-0.52, 4.95, 34.75], [-1.36, 8.14, 34.14], [2.16, 6.11, 32.8], [5.35, 6.99, 32.2], [-1.35, 5.42, 31.82], [2.44, 0.54, 30.49], [0.43, 7.1, 30.11], [3.65, 7.98, 29.45], [-2.36, 6.01, 28.09], [1.57, 0.99, 27.54], [1.33, 6.65, 27.23], [4.29, 7.63, 25.57], [-0.64, 5.05, 25.65], [3.54, 0.06, 24.88], [4.39, 2.12, 46.77], [4.02, 5.03, 45.91], [-0.9, 2.46, 45.88], [2.14, 3.42, 44.38], [6.5, 0.9, 44.17], [5.73, 4.05, 43.45], [-0.17, 2.03, 42.13], [3.01, 2.92, 41.49], [5.69, 1.36, 41.11], [4.79, 4.61, 39.78], [7.48, 3.04, 39.4], [1.29, 3.92, 38.79], [4.81, 1.89, 37.46], [3.96, 5.07, 36.84], [-1.08, 2.57, 36.46], [2.17, 3.39, 35.14], [6.53, 0.89, 34.75], [5.68, 4.07, 34.14], [-0.19, 2.04, 32.8], [3.01, 2.92, 32.2], [5.69, 1.36, 31.82], [4.79, 4.61, 30.49], [7.48, 3.04, 30.11], [1.28, 3.91, 29.54], [4.78, 1.92, 28.2], [3.98, 5.11, 27.47], [-1.08, 2.52, 27.23], [2.12, 3.42, 25.89], [6.42, 0.93, 25.77], [5.9, 3.74, 24.66]], "largest_force_eV_per_A": 0.051}, "notes_on_the_results": {"warnings": ["The slab of SiC₂N₄ carries a field, by which its levels are put 1.05 eV lower at the interface than in its middle. The values are less sure for that.", "Alone, the slab of SiC₂N₄ has states deep in its gap, as a face that isn't fully reconstructed does. Its bare levels, the dipole and the work may therefore be far from a real surface's, and so may the line-up where the crystals hardly bond.", "Alone, the slab of SrCaGe has states deep in its gap, as a face that isn't fully reconstructed does. Its bare levels, the dipole and the work may therefore be far from a real surface's, and so may the line-up where the crystals hardly bond.", "The joined cell has next to no gap in r²SCAN, so the offsets depend on how the states there are filled.", "The joined cell has rearranged, moving an atom of N in SiC₂N₄ by 1.9 Å, and another search could end elsewhere.", "Alone, the slab of SiC₂N₄ has rearranged, moving an atom of N by 2.7 Å. Its bare levels are that slab's, and the work is measured against it."]}, "run_times": ["structure search with the learned potential PET-MAD and D3 (130 atoms): 502 s on 16 vCPUs (AMD EPYC).", "r²SCAN+rVV10 potentials and edges of a bulk crystal in our DFT code, 2 runs (12 to 14 atoms): 5 to 16 s each on 16 vCPUs (AMD EPYC).", "HSE06 band edges of a bulk crystal in our DFT code, 2 runs (12 to 14 atoms): 7 to 9 s each on 16 vCPUs (AMD EPYC).", "r²SCAN+rVV10 relaxation of a slab in our DFT code, 3 runs (60 to 130 atoms): 63 to 330 s each on 16 vCPUs (Intel Xeon).", "r²SCAN+rVV10 single point of a slab in our DFT code, 3 runs (60 to 130 atoms): 64 to 215 s each on 16 vCPUs (Intel Xeon)."]}